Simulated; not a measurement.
{"series": "Single impacts of Xe at 6.8 eV on bare Pt(111), aimed at point 17 of an evenly scattered sequence", "what_changes": "the angle from the normal", "about": "These values are gathered from the members' own records, and the series may have further members that aren't given here. A pair of members is compared in the methods that have both. The methods disagree on it if two put it in opposite orders, each by more than any stated margin, and it's otherwise too close to tell if one is within that margin. Signs are counted likewise. A percentage is null where the mean size is within the margin. Agreement between methods doesn't show that they're right.", "quantities": [{"quantity": "the share of its energy that the projectile takes away, in %", "methods_and_checks": ["Each value is from one trajectory of a neutral atom into a slab at rest, by Born–Oppenheimer dynamics in VASP in the functional that is named. In r²SCAN this method passed our check against measured scattering and trapping of noble gases on Pt and W, which doesn't test damage or sputtering. The periodic cells are small, which can change what leaves and the damage. Such cells were tested against much larger ones with Ar, on a learned potential. Where either cell lost an atom off its top, both lost as many in about 70%. The counts of broken bonds differed by 28% of their mean. Bonds are judged by distance."], "members": [{"member": "30°", "note": "In r²SCAN: The Xe is reflected, and keeps 2.48 eV (36.4% of its energy). Nothing else leaves within 377 fs. No bond is left broken or new.", "r²SCAN": 36.4}, {"member": "45°", "note": "In r²SCAN: The Xe is reflected, and keeps 3.85 eV (56.6% of its energy). Nothing else leaves within 393 fs. No bond is left broken or new.", "r²SCAN": 56.6}]}, {"quantity": "the projectile's greatest depth beneath the host's highest atom, in Å", "methods_and_checks": ["Each value is from one trajectory of a neutral atom into a slab at rest, by Born–Oppenheimer dynamics in VASP in the functional that is named. In r²SCAN this method passed our check against measured scattering and trapping of noble gases on Pt and W, which doesn't test damage or sputtering."], "members": [{"member": "30°", "r²SCAN": -1.63}, {"member": "45°", "r²SCAN": -1.8}]}, {"quantity": "the greatest kinetic energy of any of the slab's atoms, in eV", "methods_and_checks": ["Each value is from one trajectory of a neutral atom into a slab at rest, by Born–Oppenheimer dynamics in VASP in the functional that is named. In r²SCAN this method passed our check against measured scattering and trapping of noble gases on Pt and W, which doesn't test damage or sputtering."], "members": [{"member": "30°", "r²SCAN": 1.84}, {"member": "45°", "r²SCAN": 1.23}]}, {"quantity": "the potential energy at the step with the greatest force on the projectile, in eV", "methods_and_checks": ["Single points in VASP on structures from one r²SCAN trajectory for each member, counted from the slab at rest and the projectile far away. All the methods share those structures, and what an impact leaves is partly chance, so their agreement doesn't make a jump between members a trend. No such energy has been checked against a measurement."], "members": [{"member": "30°", "r²SCAN": 3.88, "r²SCAN+rVV10": 3.53, "PBEsol": 3.16, "RPBE": 4.84}, {"member": "45°", "r²SCAN": 2.86, "r²SCAN+rVV10": 2.52, "PBEsol": 2.23, "RPBE": 3.73}], "agreement": {"margin": 0.2, "all methods": {"on_each_member's_sign": {"agree": 2, "disagree": 0}, "on_each_pair's_order": {"agree": 1, "disagree": 0}}, "r²SCAN+rVV10 against r²SCAN": {"on_each_member's_sign": {"agree": 2, "disagree": 0}, "on_each_pair's_order": {"agree": 1, "disagree": 0}, "mean_difference": -0.345, "mean_absolute_difference_as_percent_of_the_mean_size": 10.2, "mean_absolute_difference_in_changes_between_members_as_percent_of_their_mean_size": 1.0}, "PBEsol against r²SCAN": {"on_each_member's_sign": {"agree": 2, "disagree": 0}, "on_each_pair's_order": {"agree": 1, "disagree": 0}, "mean_difference": -0.675, "mean_absolute_difference_as_percent_of_the_mean_size": 20.0, "mean_absolute_difference_in_changes_between_members_as_percent_of_their_mean_size": 8.8}, "RPBE against r²SCAN": {"on_each_member's_sign": {"agree": 2, "disagree": 0}, "on_each_pair's_order": {"agree": 1, "disagree": 0}, "mean_difference": 0.915, "mean_absolute_difference_as_percent_of_the_mean_size": 27.2, "mean_absolute_difference_in_changes_between_members_as_percent_of_their_mean_size": 8.8}}}]}